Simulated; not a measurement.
{"material": "Fm-3m ThN(100) on Pnma Sb₂S₃(100)", "family": "metals on semiconductors and insulators", "design": {"substrate": "Sb2S3", "film": "ThN", "fit": 1}, "method": "One abrupt interface between two stoichiometric slabs in vacuum, at 0 K, with the film strained to the substrate. Indices are on the axes of each space group's standard setting. Each crystal was relaxed beforehand in r²SCAN+rVV10 in VASP. The learned potential PET-MAD ranked its faces and endings, and with D3 chose the arrangement, and but for magnetic metals and some other magnets set the film's thinning and inner displacements and each slab's far face, which DFT holds as they are. r²SCAN+rVV10 in our DFT code (PAW, 480 eV, dipole correction) relaxed up to 6 Å on each side of the interface, and the same atoms of each slab alone, for up to three pairs of endings. The values are those of the pair with the highest work of separation less the cost of its two cuts, which is the potential's less what the bare slabs gain in DFT. Band edges are those of the unstrained bulk crystals in HSE06, plus any spin–orbit shift from r²SCAN in VASP, lined up by the atoms' potentials in each slab's middle, and followed to the interface along any field there.", "check_against_measurements": {"summary": "The barriers were compared with published measurements on 249 pairs, whatever face was measured and with a pair's two barriers related by its measured gap, and were 0.45 eV off for electrons and 0.53 for holes (root mean square), with the largest misses on wide gaps. Their differences between two substrates under one metal beat predicting none, though for electrons only narrowly without the gaps of over 5 eV, but those between two metals on one substrate didn't: they were 0.44 eV off against 0.38, though 70% of those measured at 0.2 eV or more had the right sign. The works were compared with those of 62 pairs, mostly from liquid drops on ceramics or glass and then raised by 28% (the median by which the solid metals' calculated surface energies exceed their liquids' measured surface tensions), and were 0.76 J/m² too high on average, most of all on nitrides, SiC and diamond, and their differences were worse than predicting none (1.04 against 0.54 J/m²). The dipole is unchecked. Where two metals' barriers were calculated to differ by 0.65 eV or more, the measured difference was typically a third of that, so a ranking of metals is the calculation's, and may not hold in real contacts. The 25 electron barriers that were calculated at 0.6 eV or less, with 1.5 eV or more for holes, were 0.5 eV too low on average. About a fifth of the library was added after this comparison: most of its magnets, ordered alloys and semimetals, every crystal of over 24 atoms, and those with Pr, Nd or a noble gas. Eleven electron barriers with those metals, seven of them Cr's, were then 0.77 eV off, or 0.43 without Cr on BN, which was 2.2 eV too low. Three more were stopped unfinished.", "properties": {"electron barrier": {"bar": "missed, with an error in a change of substrate of 0.63 eV, against a bar of 0.40 and 1.31 for predicting no change", "least_change_taken_as_resolved": "0.65 eV"}, "hole barrier": {"bar": "missed, with an error in a change of substrate of 0.80 eV, against a bar of 0.40 and 1.71 for predicting no change", "least_change_taken_as_resolved": "0.8 eV"}}, "failed": {"a barrier's change between two metals on one substrate": "an error of 0.44 eV, against a bar of 0.40 and 0.38 for predicting no change", "work of separation": "an error in a change of 1.04 J/m², against a bar of 0.45 and 0.54 for predicting no change"}}, "warnings": ["Nothing tests whether the two crystals would react, or whether this interface could be grown. Other faces, endings or oxygen contents can give very different values."], "caution": "Some of these results are doubtful; see the notes after them.", "substrate": {"formula": "Sb2S3", "space_group": "Pnma", "lattice_lengths_A": [11.443, 3.839, 11.22], "face": "(100)", "cells_in_the_ending": 1, "outer_planes_before_relaxing": "S, SbS at 0.8 Å, SbS at 1.9 Å, SbS at 2.8 Å", "hse06_gap_eV": 1.78, "r2scan_rvv10_gap_without_spin_orbit_coupling_eV": 1.47, "spin_orbit_coupling_included": true, "bare_ionisation_energy_eV": 5.79, "bare_electron_affinity_eV": 4.0}, "film": {"formula": "ThN", "space_group": "Fm-3m", "lattice_lengths_A": [5.16, 5.16, 5.16], "face": "(100)", "cells_in_the_ending": 1, "outer_planes_before_relaxing": "ThN, ThN at 2.6 Å", "note": "The lattice lengths are the unstrained crystal's, and the bare levels the strained film's.", "bare_work_function_eV": 2.53}, "fit": "10 cells of ThN(100) on 3 of Sb₂S₃(100), with [021] along [001], in 129.2 Å² and 220 atoms; the film is strained by −0.2% and −2.8% in the plane and +1.3% along its normal", "values": {"electron_barrier_eV": 0.37, "hole_barrier_eV": 1.41, "work_of_separation_J_per_m2": 1.82, "shortest_distance_across_A": 2.71, "interface_dipole_eV": -1.84}, "standard_errors": {}, "definitions": {"electron_barrier_eV": "The substrate's conduction edge less the Fermi level.", "hole_barrier_eV": "The Fermi level less the substrate's valence edge.", "work_of_separation_J_per_m2": "The energy to part the interface into two relaxed slabs, with the film still strained.", "shortest_distance_across_A": "The shortest distance between an atom of the substrate and one of the film.", "interface_dipole_eV": "How far joining raises the film's levels against the substrate's, from where a common vacuum level puts them."}, "search": ["the learned potential PET-MAD, with D3's dispersion, relaxed 32 placings, and has a work of separation of 1.66 J/m² for this one", "Sb₂S₃ ends, before relaxing and in one cell of its face, in S, SbS at 0.8 Å, SbS at 1.9 Å, SbS at 2.8 Å", "ThN ends, before relaxing and in one cell of its face, in ThN, ThN at 2.6 Å"], "other_endings": [], "bonding": "shortest distance across 2.71 Å (N–S, the film's atom first); contacts within 1.17 times their covalent radii and 0.7 Å of both atoms' shortest: Th–S 12.4 per nm² at 2.71–3.37 Å, Th–Sb 2.3 per nm² at 3.38–3.59 Å", "structure": {"cell_A": [[0.0, 11.22, 0.0], [-11.517, 0.0, 0.0], [0.0, 0.0, 48.0]], "symbols": "S Sb S S Sb Sb S S Sb S S Sb S S Sb Sb S S Sb S S Sb S S Sb Sb S S Sb S S Sb S S Sb Sb S S Sb S S Sb S S Sb Sb S S Sb S S Sb S S Sb Sb S S Sb S S Sb S S Sb Sb S S Sb S S Sb S S Sb Sb S S Sb S S Sb S S Sb Sb S S Sb S S Sb S S Sb Sb S S Sb S S Sb S S Sb Sb S S Sb S S Sb S S Sb Sb S S Sb S Th N Th N Th N Th N Th N Th N Th N Th N Th N Th N Th N Th N Th N Th N Th N Th N Th N Th N Th N Th N Th N Th N Th N Th N Th N Th N Th N Th N Th N Th N Th N Th N Th N Th N Th N Th N Th N Th N Th N Th N Th N Th N Th N Th N Th N Th N Th N Th N Th N Th N", "substrate_atoms": 120, "positions_from_the_learned_potential_A": [[-6.73, 2.08, 6.63], [-4.81, 0.43, 7.32], [-4.81, 4.95, 7.37], [-6.72, 9.77, 8.45], [-6.73, 3.83, 8.56], [-4.8, 7.6, 9.31], [-4.8, 1.31, 9.59], [-6.72, 6.25, 10.34], [-6.73, 10.8, 10.68], [-4.8, 9.02, 11.36], [-6.72, 3.47, 12.36], [-4.8, 5.22, 13.01], [-4.8, 0.68, 13.28], [-6.72, 6.98, 14.13], [-6.72, 1.95, 14.38], [-4.8, 9.27, 15.03], [-4.8, 4.24, 15.28], [-6.72, 10.54, 16.13], [-6.72, 6.0, 16.4], [-4.8, 7.75, 17.05], [-6.72, 2.14, 18.08], [-4.8, 0.39, 18.73], [-4.8, 4.93, 19.01], [-6.72, 9.85, 19.85], [-6.72, 3.66, 20.1], [-4.8, 7.56, 20.76], [-4.8, 1.37, 21.0], [-6.72, 6.29, 21.85], [-6.72, 10.83, 22.12], [-4.8, 9.08, 22.77], [-6.85, 3.27, 23.91], [-4.7, 5.14, 24.55], [-4.97, 0.46, 25.3], [-6.67, 6.46, 25.72], [-6.68, 2.03, 26.11], [-5.49, 9.31, 25.82], [-4.67, 3.74, 26.64], [-7.5, 11.11, 28.49], [-6.43, 5.48, 28.01], [-4.53, 8.87, 28.5], [-2.89, 2.08, 6.63], [-0.97, 0.43, 7.32], [-0.97, 4.95, 7.37], [-2.88, 9.77, 8.45], [-2.89, 3.83, 8.56], [-0.96, 7.6, 9.31], [-0.96, 1.31, 9.59], [-2.88, 6.25, 10.34], [-2.89, 10.8, 10.68], [-0.97, 9.02, 11.36], [-2.88, 3.47, 12.36], [-0.96, 5.22, 13.01], [-0.96, 0.68, 13.28], [-2.88, 6.98, 14.13], [-2.88, 1.95, 14.38], [-0.96, 9.27, 15.03], [-0.96, 4.24, 15.28], [-2.88, 10.54, 16.13], [-2.88, 6.0, 16.4], [-0.96, 7.75, 17.05], [-2.88, 2.14, 18.08], [-0.96, 0.39, 18.73], [-0.96, 4.93, 19.01], [-2.88, 9.85, 19.85], [-2.88, 3.66, 20.1], [-0.96, 7.56, 20.76], [-0.96, 1.37, 21.0], [-2.88, 6.29, 21.85], [-2.88, 10.83, 22.12], [-0.96, 9.08, 22.77], [-2.83, 3.24, 23.58], [-0.84, 4.75, 24.53], [-0.61, 0.66, 24.77], [-2.98, 6.63, 25.85], [-2.16, 2.49, 25.8], [-1.51, 10.54, 27.4], [-1.11, 4.37, 28.6], [-3.17, 0.65, 28.73], [-3.68, 6.56, 28.2], [-0.81, 8.72, 28.99], [-10.57, 2.08, 6.63], [-8.65, 0.43, 7.32], [-8.65, 4.95, 7.37], [-10.56, 9.77, 8.45], [-10.56, 3.83, 8.56], [-8.64, 7.6, 9.31], [-8.64, 1.31, 9.59], [-10.56, 6.25, 10.34], [-10.57, 10.8, 10.68], [-8.64, 9.02, 11.36], [-10.56, 3.47, 12.36], [-8.64, 5.22, 13.01], [-8.64, 0.68, 13.28], [-10.56, 6.98, 14.13], [-10.56, 1.95, 14.38], [-8.64, 9.27, 15.03], [-8.64, 4.24, 15.28], [-10.56, 10.54, 16.13], [-10.56, 6.0, 16.4], [-8.64, 7.75, 17.05], [-10.56, 2.14, 18.08], [-8.64, 0.39, 18.73], [-8.64, 4.93, 19.01], [-10.56, 9.85, 19.85], [-10.56, 3.66, 20.1], [-8.64, 7.56, 20.76], [-8.64, 1.37, 21.0], [-10.56, 6.29, 21.85], [-10.56, 10.83, 22.12], [-8.64, 9.08, 22.77], [-10.37, 3.32, 23.54], [-8.56, 5.16, 24.04], [-8.53, 0.39, 24.97], [-10.23, 5.98, 25.98], [-10.33, 1.97, 25.72], [-8.3, 9.61, 26.7], [-9.32, 3.29, 28.63], [-11.17, 0.62, 28.37], [-10.43, 5.45, 28.35], [-7.87, 7.55, 28.7], [-10.69, 10.51, 41.37], [-8.38, 9.4, 41.29], [-8.38, 9.39, 38.82], [-10.69, 10.52, 38.96], [-10.69, 10.52, 36.29], [-8.39, 9.39, 36.29], [-8.4, 9.38, 33.75], [-10.69, 10.49, 33.6], [-10.72, 10.41, 30.92], [-8.43, 9.38, 31.39], [-7.23, 0.41, 41.37], [-4.92, 10.52, 41.29], [-4.93, 10.51, 38.82], [-7.23, 0.42, 38.96], [-7.24, 0.42, 36.29], [-4.93, 10.52, 36.29], [-4.95, 10.5, 33.75], [-7.26, 0.43, 33.66], [-7.27, 0.43, 31.14], [-5.01, 10.58, 31.37], [-3.78, 1.53, 41.37], [-1.47, 0.42, 41.29], [-1.47, 0.41, 38.82], [-3.78, 1.54, 38.96], [-3.78, 1.54, 36.29], [-1.48, 0.42, 36.29], [-1.46, 0.41, 33.68], [-3.77, 1.56, 33.63], [-3.85, 1.65, 31.16], [-1.29, 0.33, 31.37], [-9.53, 7.14, 41.37], [-7.23, 6.03, 41.29], [-7.23, 6.02, 38.82], [-9.53, 7.15, 38.96], [-9.54, 7.15, 36.29], [-7.24, 6.03, 36.29], [-7.21, 6.05, 33.78], [-9.51, 7.12, 33.66], [-9.48, 7.1, 31.09], [-7.18, 5.96, 31.39], [-6.08, 8.26, 41.37], [-3.77, 7.15, 41.29], [-3.78, 7.14, 38.82], [-6.08, 8.27, 38.96], [-6.08, 8.27, 36.29], [-3.78, 7.15, 36.29], [-3.78, 7.21, 33.7], [-6.09, 8.29, 33.6], [-6.15, 8.31, 30.88], [-3.75, 7.23, 31.32], [-2.62, 9.39, 41.37], [-0.32, 8.27, 41.29], [-0.32, 8.27, 38.82], [-2.62, 9.39, 38.96], [-2.63, 9.39, 36.29], [-0.33, 8.27, 36.29], [-0.35, 8.26, 33.74], [-2.64, 9.44, 33.57], [-2.82, 9.56, 30.85], [-0.06, 8.04, 31.5], [-8.38, 3.78, 41.37], [-6.08, 2.66, 41.29], [-6.08, 2.66, 38.82], [-8.38, 3.78, 38.96], [-8.39, 3.78, 36.29], [-6.08, 2.66, 36.29], [-6.09, 2.66, 33.8], [-8.4, 3.77, 33.65], [-8.31, 3.79, 31.16], [-6.06, 2.69, 31.27], [-4.93, 4.9, 41.37], [-2.62, 3.79, 41.29], [-2.63, 3.78, 38.82], [-4.93, 4.91, 38.96], [-4.93, 4.91, 36.29], [-2.63, 3.78, 36.29], [-2.58, 3.8, 33.72], [-4.9, 4.93, 33.61], [-4.93, 4.96, 31.17], [-2.76, 3.85, 31.33], [-1.47, 6.02, 41.37], [-10.68, 4.91, 41.29], [-10.69, 4.9, 38.82], [-1.47, 6.03, 38.96], [-1.48, 6.03, 36.29], [-10.69, 4.91, 36.29], [-10.72, 4.86, 33.71], [-1.49, 6.03, 33.55], [-1.5, 6.08, 30.94], [-10.69, 4.82, 31.36], [-0.32, 2.65, 41.37], [-9.53, 1.54, 41.29], [-9.54, 1.53, 38.82], [-0.32, 2.66, 38.96], [-0.33, 2.66, 36.29], [-9.54, 1.54, 36.29], [-9.59, 1.51, 33.73], [-0.33, 2.65, 33.65], [-0.18, 2.59, 30.68], [-9.6, 1.47, 31.35]], "relaxed_positions_A": [[-6.73, 2.08, 6.63], [-4.81, 0.43, 7.32], [-4.81, 4.95, 7.37], [-6.72, 9.77, 8.45], [-6.73, 3.83, 8.56], [-4.8, 7.6, 9.31], [-4.8, 1.31, 9.59], [-6.72, 6.25, 10.34], [-6.73, 10.8, 10.68], [-4.8, 9.02, 11.36], [-6.72, 3.47, 12.36], [-4.8, 5.22, 13.01], [-4.8, 0.68, 13.28], [-6.72, 6.98, 14.13], [-6.72, 1.95, 14.38], [-4.8, 9.27, 15.03], [-4.8, 4.24, 15.28], [-6.72, 10.54, 16.13], [-6.72, 6.0, 16.4], [-4.8, 7.75, 17.05], [-6.72, 2.14, 18.08], [-4.8, 0.39, 18.73], [-4.8, 4.93, 19.01], [-6.72, 9.85, 19.85], [-6.72, 3.66, 20.1], [-4.8, 7.56, 20.76], [-4.8, 1.37, 21.0], [-6.72, 6.29, 21.85], [-6.72, 10.83, 22.12], [-4.8, 9.08, 22.77], [-6.91, 3.48, 24.04], [-4.69, 5.41, 24.65], [-5.02, 0.58, 25.21], [-6.63, 6.82, 25.39], [-6.65, 2.18, 26.19], [-5.5, 9.42, 25.88], [-4.51, 3.83, 26.65], [-7.32, 11.3, 28.47], [-6.52, 5.46, 28.28], [-4.49, 8.81, 28.71], [-2.89, 2.08, 6.63], [-0.97, 0.43, 7.32], [-0.97, 4.95, 7.37], [-2.88, 9.77, 8.45], [-2.89, 3.83, 8.56], [-0.96, 7.6, 9.31], [-0.96, 1.31, 9.59], [-2.88, 6.25, 10.34], [-2.89, 10.8, 10.68], [-0.97, 9.02, 11.36], [-2.88, 3.47, 12.36], [-0.96, 5.22, 13.01], [-0.96, 0.68, 13.28], [-2.88, 6.98, 14.13], [-2.88, 1.95, 14.38], [-0.96, 9.27, 15.03], [-0.96, 4.24, 15.28], [-2.88, 10.54, 16.13], [-2.88, 6.0, 16.4], [-0.96, 7.75, 17.05], [-2.88, 2.14, 18.08], [-0.96, 0.39, 18.73], [-0.96, 4.93, 19.01], [-2.88, 9.85, 19.85], [-2.88, 3.66, 20.1], [-0.96, 7.56, 20.76], [-0.96, 1.37, 21.0], [-2.88, 6.29, 21.85], [-2.88, 10.83, 22.12], [-0.96, 9.08, 22.77], [-2.77, 3.08, 23.49], [-0.9, 4.56, 24.37], [-0.61, 0.48, 24.85], [-3.09, 6.9, 25.91], [-2.32, 2.37, 25.77], [-1.47, 10.39, 27.49], [-1.07, 4.34, 28.64], [-3.11, 0.52, 28.79], [-3.84, 6.5, 28.23], [-0.76, 8.6, 29.1], [-10.57, 2.08, 6.63], [-8.65, 0.43, 7.32], [-8.65, 4.95, 7.37], [-10.56, 9.77, 8.45], [-10.56, 3.83, 8.56], [-8.64, 7.6, 9.31], [-8.64, 1.31, 9.59], [-10.56, 6.25, 10.34], [-10.57, 10.8, 10.68], [-8.64, 9.02, 11.36], [-10.56, 3.47, 12.36], [-8.64, 5.22, 13.01], [-8.64, 0.68, 13.28], [-10.56, 6.98, 14.13], [-10.56, 1.95, 14.38], [-8.64, 9.27, 15.03], [-8.64, 4.24, 15.28], [-10.56, 10.54, 16.13], [-10.56, 6.0, 16.4], [-8.64, 7.75, 17.05], [-10.56, 2.14, 18.08], [-8.64, 0.39, 18.73], [-8.64, 4.93, 19.01], [-10.56, 9.85, 19.85], [-10.56, 3.66, 20.1], [-8.64, 7.56, 20.76], [-8.64, 1.37, 21.0], [-10.56, 6.29, 21.85], [-10.56, 10.83, 22.12], [-8.64, 9.08, 22.77], [-10.45, 3.27, 23.53], [-8.41, 5.48, 24.19], [-8.47, 0.52, 25.07], [-10.17, 5.87, 26.05], [-10.45, 2.0, 25.69], [-8.25, 9.8, 26.79], [-9.36, 3.15, 28.7], [-11.13, 0.5, 28.44], [-10.37, 5.34, 28.42], [-7.78, 7.59, 28.83], [-10.66, 10.44, 41.56], [-8.36, 9.33, 41.48], [-8.36, 9.32, 39.01], [-10.66, 10.45, 39.15], [-10.67, 10.45, 36.48], [-8.36, 9.33, 36.48], [-8.37, 9.33, 33.92], [-10.67, 10.45, 33.73], [-10.72, 10.4, 31.04], [-8.43, 9.4, 31.52], [-7.21, 0.34, 41.56], [-4.9, 10.45, 41.48], [-4.91, 10.44, 39.01], [-7.21, 0.35, 39.15], [-7.21, 0.35, 36.48], [-4.91, 10.45, 36.48], [-4.91, 10.45, 33.91], [-7.23, 0.36, 33.7], [-7.25, 0.35, 31.19], [-5.0, 10.46, 31.53], [-3.75, 1.47, 41.56], [-1.45, 0.35, 41.48], [-1.45, 0.35, 39.01], [-3.75, 1.47, 39.15], [-3.76, 1.47, 36.48], [-1.45, 0.35, 36.48], [-1.44, 0.35, 33.86], [-3.75, 1.5, 33.67], [-3.77, 1.51, 31.22], [-1.28, 0.39, 31.51], [-9.51, 7.08, 41.56], [-7.2, 5.96, 41.48], [-7.21, 5.96, 39.01], [-9.51, 7.08, 39.15], [-9.52, 7.08, 36.48], [-7.21, 5.96, 36.48], [-7.2, 5.98, 33.95], [-9.5, 7.07, 33.71], [-9.48, 7.08, 31.18], [-7.2, 5.96, 31.63], [-6.05, 8.2, 41.56], [-3.75, 7.09, 41.48], [-3.75, 7.08, 39.01], [-6.06, 8.21, 39.15], [-6.06, 8.21, 36.48], [-3.76, 7.08, 36.48], [-3.75, 7.12, 33.89], [-6.06, 8.23, 33.71], [-6.1, 8.21, 31.06], [-3.77, 7.08, 31.5], [-2.6, 9.32, 41.56], [-0.29, 8.21, 41.48], [-0.3, 8.2, 39.01], [-2.6, 9.33, 39.15], [-2.61, 9.33, 36.48], [-0.3, 8.21, 36.48], [-0.32, 8.2, 33.91], [-2.63, 9.34, 33.59], [-2.73, 9.4, 31.05], [-0.11, 8.0, 31.66], [-8.36, 3.71, 41.56], [-6.05, 2.6, 41.48], [-6.06, 2.59, 39.01], [-8.36, 3.72, 39.15], [-8.36, 3.72, 36.48], [-6.06, 2.6, 36.48], [-6.07, 2.6, 33.94], [-8.37, 3.71, 33.68], [-8.29, 3.76, 31.2], [-6.0, 2.63, 31.48], [-4.9, 4.83, 41.56], [-2.6, 3.72, 41.48], [-2.6, 3.71, 39.01], [-4.9, 4.84, 39.15], [-4.91, 4.84, 36.48], [-2.61, 3.72, 36.48], [-2.56, 3.72, 33.89], [-4.89, 4.85, 33.68], [-4.9, 4.87, 31.24], [-2.66, 3.73, 31.47], [-1.45, 5.95, 41.56], [-10.66, 4.84, 41.48], [-10.66, 4.83, 39.01], [-1.45, 5.96, 39.15], [-1.45, 5.96, 36.48], [-10.67, 4.84, 36.48], [-10.68, 4.81, 33.87], [-1.46, 5.94, 33.63], [-1.43, 5.97, 31.08], [-10.71, 4.8, 31.48], [-0.3, 2.59, 41.56], [-9.51, 1.48, 41.48], [-9.51, 1.47, 39.01], [-0.3, 2.6, 39.15], [-0.3, 2.6, 36.48], [-9.52, 1.47, 36.48], [-9.55, 1.47, 33.88], [-0.3, 2.59, 33.85], [-0.17, 2.53, 30.75], [-9.61, 1.38, 31.48]], "largest_force_eV_per_A": 0.04}, "notes_on_the_results": {"known_limit": "The crystals have begun to react or mix, which the values include, where atoms have lost at least half of their shortest bonds to their own crystal and are bonded to the other: 4 S of Sb₂S₃ (from Sb to Th). Against measurements of liquid metals on crystals with a gap, this method's works of separation did worse than predicting no change. They are those of ideal, clean faces, and can be many times the measured ones, above all on diamond, SiC and nitrides.", "warnings": ["The joined cell has rearranged, moving an atom of S in Sb₂S₃ by 2.4 Å, and another search could end elsewhere."]}, "run_times": ["structure search with the learned potential PET-MAD and D3 (220 atoms): 374 s on 16 vCPUs (AMD EPYC).", "r²SCAN+rVV10 potentials and edges of a bulk crystal in our DFT code (20 atoms): 6 s on 16 vCPUs (AMD EPYC).", "HSE06 band edges of a bulk crystal in our DFT code (20 atoms): 18 s on 16 vCPUs (AMD EPYC).", "r²SCAN+rVV10 relaxation of a slab in our DFT code, 4 runs (100 to 220 atoms): 1,237 to 9,976 s each on 16 vCPUs (AMD EPYC, Intel Xeon).", "r²SCAN+rVV10 single point of a slab in our DFT code (220 atoms): 3,068 s on 60 vCPUs (AMD EPYC).", "r²SCAN+rVV10 relaxation of a slab in our DFT code (120 atoms): 337 s on 16 vCPUs (Intel Xeon).", "r²SCAN+rVV10 single point of a slab in our DFT code (120 atoms): 283 s on 16 vCPUs (Intel Xeon).", "r²SCAN+rVV10 single point of a slab in our DFT code (100 atoms): 1,072 s on 16 vCPUs (Intel Xeon)."]}